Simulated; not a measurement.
{"material": "amorphous La₄₈Si₄₀Y₁₂ oxynitride with 28% N", "family": "silicate, aluminate and oxynitride glasses", "design": {"Al": 0, "Mg": 0, "Sr": 0, "La": 48, "Y": 12, "Sc": 0, "Ta": 0, "Ti": 0, "nitrogen": 28}, "nominal_atomic_percent": {"La": 19.27, "Si": 16.06, "Y": 4.82, "O": 43.1, "N": 16.76}, "method": "One small cell of this glass, which a learned potential quenched from the melt. r²SCAN in the DFT code relaxed the atoms without spin, in a cell whose volume the potential had set, and HSE06 was run on the result. A gap lies between a cell's highest filled and lowest empty levels at Γ, so tail and defect states count. The formation energy is from the elements' crystals and O₂ and N₂ molecules, with no correction. The quench is many orders of magnitude faster than any real melt's, and the glass has no hydrogen or pores, so a deposited film may be denser or lighter. This composition may crystallise, unmix or lose nitrogen when it is really melted.", "check_against_measurements": "None of these values has been checked against measurements.", "atoms_in_the_cell": {"La": 16, "N": 14, "O": 35, "Si": 13, "Y": 4}, "shows_crystalline_order": false, "formation_energy_ev_per_atom": -2.831, "r2scan_gap_ev": 3.168, "hse06_gap_ev": 4.038, "relaxation": {"converged": true, "steps": 10, "energy_change_ev": -0.213, "largest_force_left_ev_per_angstrom": 0.033}, "structure_from_the_learned_potential": {"cubic_cell_side_angstrom": 10.672, "positions_angstrom": {"La": [[1.568, 3.691, 9.565], [5.617, 7.183, 7.731], [10.133, 6.644, 3.024], [6.528, 0.336, 6.978], [2.061, 1.751, 6.001], [10.054, 0.683, 8.984], [6.495, 5.08, 1.832], [7.373, 1.145, 3.239], [7.621, 4.529, 5.269], [6.297, 8.559, 0.361], [3.519, 7.75, 2.62], [3.43, 10.54, 8.898], [6.149, 1.446, 10.358], [0.166, 2.067, 2.093], [9.319, 6.974, 7.134], [2.395, 5.61, 5.574]], "N": [[2.28, 6.138, 10.011], [10.406, 10.416, 0.889], [4.622, 1.319, 2.809], [8.766, 9.902, 3.165], [8.737, 8.066, 1.117], [3.148, 3.73, 3.807], [1.915, 9.775, 6.381], [6.097, 3.625, 3.708], [4.569, 1.821, 5.351], [1.7, 3.899, 7.063], [3.903, 5.387, 1.531], [0.382, 1.293, 4.41], [6.187, 10.253, 4.588], [9.896, 2.611, 6.718]], "O": [[1.636, 3.72, 1.486], [7.878, 1.511, 8.777], [8.767, 5.518, 0.284], [4.941, 1.579, 8.204], [6.949, 4.37, 7.774], [10.126, 4.81, 8.287], [8.954, 2.831, 4.006], [2.084, 0.29, 1.895], [0.893, 8.864, 3.028], [4.327, 9.73, 1.306], [1.637, 1.269, 8.51], [1.043, 7.213, 6.864], [1.776, 8.48, 0.7], [3.377, 7.688, 4.997], [8.013, 5.888, 3.456], [5.832, 7.559, 2.525], [1.752, 8.687, 8.888], [10.481, 7.32, 9.837], [10.196, 9.292, 7.405], [7.149, 3.248, 0.507], [10.209, 5.125, 5.674], [3.75, 1.318, 0.172], [5.048, 6.684, 10.142], [9.5, 7.793, 4.867], [4.483, 9.27, 6.847], [7.643, 10.612, 0.889], [7.142, 7.113, 6.08], [1.777, 5.901, 3.085], [5.797, 9.781, 9.141], [4.425, 5.55, 6.718], [10.235, 2.607, 10.323], [7.906, 7.377, 9.239], [3.469, 10.11, 4.359], [8.631, 0.654, 5.522], [4.086, 4.237, 9.632]], "Si": [[1.047, 9.668, 1.623], [9.668, 1.911, 5.213], [3.701, 0.541, 1.59], [4.599, 2.858, 3.895], [2.655, 4.609, 2.428], [3.321, 9.143, 5.696], [1.419, 7.523, 10.049], [0.001, 4.09, 6.89], [3.822, 5.628, 10.5], [8.949, 9.722, 1.51], [4.769, 0.427, 4.336], [1.068, 8.732, 7.364], [8.968, 7.051, 10.462]], "Y": [[4.898, 3.698, 7.679], [7.295, 8.227, 4.092], [8.467, 3.789, 9.434], [10.359, 9.796, 4.796]]}}, "structure_relaxed_by_dft": {"cubic_cell_side_angstrom": 10.672, "positions_angstrom": {"La": [[1.551, 3.705, 9.556], [5.575, 7.164, 7.716], [10.121, 6.658, 2.996], [6.527, 0.304, 7.014], [2.054, 1.731, 5.976], [10.084, 0.674, 9.042], [6.503, 5.135, 1.769], [7.382, 1.08, 3.279], [7.55, 4.524, 5.234], [6.326, 8.543, 0.313], [3.541, 7.723, 2.574], [3.43, 10.572, 8.961], [6.182, 1.453, 10.379], [0.149, 2.1, 2.114], [9.354, 6.925, 7.124], [2.366, 5.644, 5.563]], "N": [[2.331, 6.194, 9.992], [10.397, 10.429, 0.937], [4.633, 1.335, 2.849], [8.717, 9.821, 3.173], [8.736, 8.047, 1.078], [3.119, 3.721, 3.823], [1.844, 9.792, 6.384], [6.075, 3.705, 3.625], [4.692, 1.927, 5.383], [1.783, 3.878, 7.056], [3.911, 5.345, 1.526], [0.371, 1.279, 4.402], [6.135, 10.216, 4.615], [9.988, 2.576, 6.733]], "O": [[1.597, 3.749, 1.487], [7.903, 1.508, 8.777], [8.873, 5.479, 0.316], [4.938, 1.531, 8.24], [6.888, 4.288, 7.671], [10.167, 4.789, 8.264], [8.943, 2.821, 4.036], [2.114, 0.26, 1.904], [0.868, 8.868, 3.045], [4.369, 9.748, 1.273], [1.641, 1.316, 8.589], [1.07, 7.218, 6.943], [1.756, 8.479, 0.731], [3.356, 7.769, 4.937], [7.994, 5.941, 3.455], [5.818, 7.542, 2.503], [1.701, 8.771, 8.925], [10.506, 7.3, 9.823], [10.151, 9.27, 7.438], [7.083, 3.334, 0.366], [10.307, 5.105, 5.663], [3.763, 1.368, 0.216], [5.107, 6.63, 10.171], [9.509, 7.766, 4.88], [4.418, 9.275, 6.868], [7.661, 10.602, 0.89], [7.141, 7.118, 6.107], [1.789, 5.909, 3.071], [5.836, 9.712, 9.077], [4.411, 5.561, 6.677], [10.22, 2.6, 10.329], [7.94, 7.253, 9.217], [3.399, 10.274, 4.464], [8.603, 0.675, 5.523], [4.046, 4.236, 9.602]], "Si": [[1.046, 9.676, 1.647], [9.68, 1.908, 5.231], [3.733, 0.55, 1.604], [4.608, 2.912, 3.887], [2.651, 4.603, 2.433], [3.269, 9.187, 5.706], [1.43, 7.551, 10.045], [0.082, 4.066, 6.879], [3.84, 5.619, 10.495], [8.941, 9.691, 1.515], [4.769, 0.483, 4.392], [1.037, 8.754, 7.395], [9.004, 6.998, 10.449]], "Y": [[4.811, 3.654, 7.613], [7.259, 8.17, 4.102], [8.451, 3.765, 9.349], [10.33, 9.788, 4.79]]}}, "run_times": ["a learned potential's quench at 7 K/ps in LAMMPS, 4 melts to a run, 4 runs (399 to 401 atoms): 3,695 to 4,232 s each on 4 vCPUs (AMD EPYC).", "a learned potential's quench of 6 small cells in LAMMPS (82 atoms): 268 s on 4 vCPUs (AMD EPYC).", "r²SCAN relaxation, 6 runs (80 to 82 atoms): 34 to 57 s each on 16 vCPUs (AMD EPYC).", "r²SCAN single point, 6 runs (80 to 82 atoms): 9 to 11 s each on 16 vCPUs (AMD EPYC, Intel Xeon).", "HSE06 single point, 6 runs (80 to 82 atoms): 17 to 28 s each on 16 vCPUs (AMD EPYC, Intel Xeon)."]}